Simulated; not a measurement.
{"property": "energy of slip along a plane", "host": "Be", "host_structure": "hcp", "slip": "slip by 1/3[-1 2 -1 0] on (1 0 -1 1)", "series": ["The slip by 1/3[-1 2 -1 0] on (1 0 -1 1) in hcp crystals", "Slip in hcp Be"], "definition": "It's the generalised stacking-fault energy: the excess over the perfect crystal, for each unit of area, as the crystal above a plane slips on that below. Its highest value is the unstable fault energy, and isn't a dislocation's Peierls barrier. On the straight path the atoms and the cell relax only along the normal. Its second half mirrors its first. On the free path they also relax sideways, at right angles to the vector. No atom relaxes along the vector, and the plane keeps its smallest cell, so a lower route may exist.", "method": "r²SCAN, with plane waves and PAW, in a leaning periodic cell of 26 atoms with no vacuum, and one slip plane in its 22 Å. The learned potential PET-MAD mapped 99 shifts, up to 0.8 Å to either side of the straight path. Its lowest route gave the free path's starts. The plane waves faded out smoothly about a cutoff of 300 eV, with Gaussian smearing of 0.2 eV, and energies are taken to zero width. It was relaxed on 25×13×3 (generalised) k-points, and its energy is on 36×19×4. The DFT code's search for lower electronic states ran on each final structure, and included magnetic ones. PBEsol, RPBE and LDA repeated the highest points as single points on r²SCAN's structures, at 300, 300 and 300 eV. The structures were scaled by 0.997 for PBEsol, 1.008 for RPBE and 0.984 for LDA, which brings the pure host to that functional's own volume. There is no spin–orbit coupling, and no vibration or temperature. Neighbours are listed out to 2.70 Å, or to 1.22 times the nearest one's distance if that is more.", "known_errors": "The energy of slip hasn't been checked against measurements. Cells half as long again moved six curves' tops by 0.3% on average. A search on a wider grid, with about four times the points, found no lower unbroken path for any of 20 curves drawn at random.", "geometry_r2SCAN": {"vector_in_the_printed_cells_ang": [-2.262, 0.0, 0.0], "its_length_ang": 2.262, "gap_between_the_atomic_planes_ang": 1.431}, "straight_path": {"highest_energy_mJ_per_m2": {"r2SCAN": 1776, "PBEsol": 1704, "RPBE": 1570, "LDA": 1821}, "agreement": "The methods agree on the sign. They span 251, or 15% of their mean size.", "its_share_of_the_vector": 0.5, "steepest_slope_r2SCAN_GPa": 26.05, "curve_r2SCAN": {"share_of_the_vector": [0.1, 0.2, 0.3, 0.4, 0.5], "energy_mJ_per_m2": [204, 698, 1269, 1652, 1776], "restoring_stress_GPa": [16.97, 25.01, 22.84, 10.81, 0.0], "expansion_along_the_normal_ang": [0.02, 0.07, 0.13, 0.19, 0.21], "shortest_distance_across_the_plane_ang": ["Be–Be 2.14", "Be–Be 2.13", "Be–Be 2.15", "Be–Be 2.16", "Be–Be 2.16"]}, "at_the_highest_point_r2SCAN": {"on_the_coarser_mesh_mJ_per_m2": 1763, "nearest_inequivalent_atoms": [{"element": "Be", "height_ang": -4.54, "neighbours_ang": "3 Be at 2.209, 3 Be at 2.213, 2 Be at 2.257, 2 Be at 2.262, 2 Be at 2.268"}, {"element": "Be", "height_ang": -4.25, "neighbours_ang": "5 Be at 2.212, 1 Be at 2.215, 2 Be at 2.254, 4 Be at 2.264"}, {"element": "Be", "height_ang": -2.82, "neighbours_ang": "1 Be at 2.121, 5 Be at 2.210, 2 Be at 2.262, 2 Be at 2.268, 2 Be at 2.318"}, {"element": "Be", "height_ang": -2.54, "neighbours_ang": "2 Be at 2.192, 4 Be at 2.211, 2 Be at 2.254, 4 Be at 2.264"}, {"element": "Be", "height_ang": -1.03, "neighbours_ang": "1 Be at 2.159, 3 Be at 2.196, 4 Be at 2.264, 2 Be at 2.318, 2 Be at 2.525"}, {"element": "Be", "height_ang": -0.91, "neighbours_ang": "1 Be at 2.121, 1 Be at 2.159, 5 Be at 2.194, 1 Be at 2.216, 2 Be at 2.262"}], "cell_ang": [[2.262, 0.0, 0.0], [1.131, 4.072, 0.0], [-1.131, 0.034, 22.529]], "atoms_ang": ["Be 1.131 2.353 0.606", "Be 2.262 0.474 0.891", "Be 2.262 3.295 2.325", "Be 1.131 1.416 2.608", "Be 0.000 0.166 4.042", "Be 2.262 2.358 4.327", "Be 1.131 1.108 5.752", "Be 1.131 3.301 6.048", "Be 2.262 2.050 7.477", "Be 1.131 0.171 7.756", "Be 1.131 2.992 9.268", "Be 0.000 1.114 9.380", "Be 1.131 3.935 11.210", "Be 0.000 2.056 11.322", "Be 1.131 0.805 12.834", "Be 1.131 2.998 13.113", "Be 0.000 1.747 14.542", "Be 2.262 3.940 14.838", "Be 1.131 2.690 16.263", "Be 0.000 0.811 16.548", "Be 2.262 3.632 17.982", "Be 1.131 1.753 18.265", "Be 0.000 0.502 19.699", "Be 0.000 2.695 19.984", "Be 1.131 1.445 21.417", "Be 1.131 3.638 21.702"]}}, "free_path": {"highest_energy_mJ_per_m2": {"r2SCAN": 1693, "PBEsol": 1625, "RPBE": 1494, "LDA": 1740}, "agreement": "The methods agree on the sign. They span 246, or 15% of their mean size.", "its_share_of_the_vector": 0.5, "curve_r2SCAN": {"share_of_the_vector": [0.1, 0.2, 0.3, 0.4, 0.5, 0.6, 0.7, 0.8, 0.9], "energy_mJ_per_m2": [202, 678, 1204, 1573, 1693, 1574, 1205, 678, 202], "restoring_stress_GPa": [16.69, 23.52, 21.42, 10.34, 0.0, -10.34, -21.42, -23.52, -16.69], "expansion_along_the_normal_ang": [0.02, 0.07, 0.13, 0.18, 0.2, 0.18, 0.13, 0.07, 0.02], "move_to_the_side_ang": [-0.04, -0.09, -0.14, -0.14, -0.13, -0.14, -0.14, -0.09, -0.04], "shortest_distance_across_the_plane_ang": ["Be–Be 2.13", "Be–Be 2.10", "Be–Be 2.10", "Be–Be 2.12", "Be–Be 2.13", "Be–Be 2.12", "Be–Be 2.10", "Be–Be 2.10", "Be–Be 2.13"]}, "at_the_highest_point_r2SCAN": {"on_the_coarser_mesh_mJ_per_m2": 1681, "nearest_inequivalent_atoms": [{"element": "Be", "height_ang": -4.54, "neighbours_ang": "3 Be at 2.209, 2 Be at 2.213, 1 Be at 2.220, 2 Be at 2.256, 2 Be at 2.262, 2 Be at 2.270"}, {"element": "Be", "height_ang": -4.24, "neighbours_ang": "5 Be at 2.212, 1 Be at 2.215, 2 Be at 2.248, 4 Be at 2.264"}, {"element": "Be", "height_ang": -2.81, "neighbours_ang": "1 Be at 2.120, 1 Be at 2.189, 2 Be at 2.210, 2 Be at 2.228, 2 Be at 2.262, 2 Be at 2.270, 2 Be at 2.334"}, {"element": "Be", "height_ang": -2.53, "neighbours_ang": "2 Be at 2.184, 1 Be at 2.189, 1 Be at 2.220, 2 Be at 2.228, 2 Be at 2.248, 2 Be at 2.262, 2 Be at 2.279"}, {"element": "Be", "height_ang": -0.99, "neighbours_ang": "1 Be at 2.185, 3 Be at 2.203, 2 Be at 2.262, 2 Be at 2.279, 2 Be at 2.334, 2 Be at 2.416"}, {"element": "Be", "height_ang": -0.92, "neighbours_ang": "1 Be at 2.120, 1 Be at 2.135, 3 Be at 2.184, 3 Be at 2.202, 2 Be at 2.262"}], "cell_ang": [[2.262, 0.0, 0.0], [1.131, 4.072, 0.0], [-1.131, 0.169, 22.518]], "atoms_ang": ["Be 1.131 2.367 0.617", "Be 2.262 0.488 0.902", "Be 2.262 3.311 2.337", "Be 1.131 1.432 2.618", "Be 0.000 0.184 4.053", "Be 2.262 2.374 4.337", "Be 1.131 1.125 5.764", "Be 1.131 3.317 6.059", "Be 2.262 2.070 7.491", "Be 1.131 0.170 7.768", "Be 1.131 2.999 9.309", "Be 0.000 1.112 9.381", "Be 1.131 4.097 11.219", "Be 2.262 2.209 11.292", "Be 1.131 0.966 12.833", "Be 1.131 3.138 13.110", "Be 0.000 1.890 14.541", "Be 2.262 4.082 14.837", "Be 1.131 2.832 16.264", "Be 0.000 0.951 16.547", "Be 2.262 3.775 17.982", "Be 1.131 1.896 18.264", "Be 0.000 0.647 19.699", "Be 0.000 2.840 19.984", "Be 1.131 1.592 21.417", "Be 1.131 3.784 21.702"]}}, "perfect_crystal_r2SCAN": {"space_group": "P6_3/mmc (194)", "unstrained_cell_to_which_the_indices_refer": {"a_ang": 2.262, "b_ang": 2.262, "c_ang": 3.57, "alpha": 90.0, "beta": 90.0, "gamma": 120.0}, "bulk_modulus_at_fixed_shape_and_sites_GPa": 125, "atoms": [{"element": "Be", "neighbours_ang": "6 Be at 2.211, 6 Be at 2.262"}]}, "run_times": ["r²SCAN relaxation of the perfect crystal, in the DFT code (2 atoms): 10 s on 8 vCPUs (AMD EPYC).", "a search of paths of slip on the learned potential PET-MAD (16 atoms): 20 s on 16 vCPUs (AMD EPYC).", "r²SCAN single points of the perfect crystal, in the DFT code (26 atoms): 246 s on 8 vCPUs (AMD EPYC 9755).", "r²SCAN relaxations and single points along a slip, in the DFT code, 15 runs (26 atoms): 135 to 634 s each on 16 vCPUs (AMD EPYC 9755, Intel Xeon 6975P-C, Intel Xeon Platinum 8259CL, Intel Xeon Platinum 8488C).", "PBEsol search for the perfect crystal's volume, in the DFT code (2 atoms): 5 s on 8 vCPUs (AMD EPYC).", "PBEsol single points on r²SCAN's structures, in the DFT code (26 atoms): 850 s on 16 vCPUs (Intel Xeon Platinum 8259CL).", "RPBE search for the perfect crystal's volume, in the DFT code (2 atoms): 5 s on 8 vCPUs (AMD EPYC).", "RPBE single points on r²SCAN's structures, in the DFT code (26 atoms): 803 s on 16 vCPUs (Intel Xeon Platinum 8259CL).", "LDA search for the perfect crystal's volume, in the DFT code (2 atoms): 4 s on 8 vCPUs (AMD EPYC).", "LDA single points on r²SCAN's structures, in the DFT code (26 atoms): 881 s on 16 vCPUs (Intel Xeon Platinum 8259CL)."]}